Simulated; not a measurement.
{"material": "Fm-3m Ag(111) on Pcca BiGaO₃(100)", "family": "metals on semiconductors and insulators", "design": {"substrate": "BiGaO3", "film": "Ag", "fit": 1}, "method": "One abrupt interface between two stoichiometric slabs in vacuum, at 0 K, with the film strained to the substrate. Indices are on the axes of each space group's standard setting. Each crystal was relaxed beforehand in r²SCAN+rVV10 in VASP. The learned potential PET-MAD ranked its faces and endings, and with D3 chose the arrangement, and but for magnetic metals and some other magnets set the film's thinning and inner displacements and each slab's far face, which DFT holds as they are. r²SCAN+rVV10 in our DFT code (PAW, 480 eV, dipole correction) relaxed up to 6 Å on each side of the interface, and the same atoms of each slab alone, for up to three pairs of endings. The values are those of the pair with the highest work of separation less the cost of its two cuts, which is the potential's less what the bare slabs gain in DFT. Band edges are those of the unstrained bulk crystals in HSE06, plus any spin–orbit shift from r²SCAN in VASP, lined up by the atoms' potentials in each slab's middle, and followed to the interface along any field there.", "check_against_measurements": {"summary": "The barriers were compared with published measurements on 249 pairs, whatever face was measured and with a pair's two barriers related by its measured gap, and were 0.45 eV off for electrons and 0.53 for holes (root mean square), with the largest misses on wide gaps. Their differences between two substrates under one metal beat predicting none, though for electrons only narrowly without the gaps of over 5 eV, but those between two metals on one substrate didn't: they were 0.44 eV off against 0.38, though 70% of those measured at 0.2 eV or more had the right sign. The works were compared with those of 62 pairs, mostly from liquid drops on ceramics or glass and then raised by 28% (the median by which the solid metals' calculated surface energies exceed their liquids' measured surface tensions), and were 0.76 J/m² too high on average, most of all on nitrides, SiC and diamond, and their differences were worse than predicting none (1.04 against 0.54 J/m²). The dipole is unchecked. Where two metals' barriers were calculated to differ by 0.65 eV or more, the measured difference was typically a third of that, so a ranking of metals is the calculation's, and may not hold in real contacts. The 25 electron barriers that were calculated at 0.6 eV or less, with 1.5 eV or more for holes, were 0.5 eV too low on average. About a fifth of the library was added after this comparison: most of its magnets, ordered alloys and semimetals, every crystal of over 24 atoms, and those with Pr, Nd or a noble gas. Eleven electron barriers with those metals, seven of them Cr's, were then 0.77 eV off, or 0.43 without Cr on BN, which was 2.2 eV too low. Three more were stopped unfinished.", "properties": {"electron barrier": {"bar": "missed, with an error in a change of substrate of 0.63 eV, against a bar of 0.40 and 1.31 for predicting no change", "least_change_taken_as_resolved": "0.65 eV"}, "hole barrier": {"bar": "missed, with an error in a change of substrate of 0.80 eV, against a bar of 0.40 and 1.71 for predicting no change", "least_change_taken_as_resolved": "0.8 eV"}}, "failed": {"a barrier's change between two metals on one substrate": "an error of 0.44 eV, against a bar of 0.40 and 0.38 for predicting no change", "work of separation": "an error in a change of 1.04 J/m², against a bar of 0.45 and 0.54 for predicting no change"}}, "warnings": ["Nothing tests how far the two crystals would react in time, or whether this interface could be grown. Other faces, endings or oxygen contents can give very different values."], "caution": "Some of these results are doubtful; see the notes after them.", "substrate": {"formula": "BiGaO3", "space_group": "Pcca", "lattice_lengths_A": [5.413, 5.143, 9.878], "face": "(100)", "cells_in_the_ending": 1, "outer_planes_before_relaxing": "O, O₂ at 0.5 Å, Bi₂Ga₂ at 1.4 Å, O₂ at 2.2 Å (the cut goes through a plane of O₂, and leaves it partly filled, with O)", "on_the_relaxed_bare_face": "each element's outermost atom lies at a depth of 0.0 Å for Bi, 0.1 Å for O and 1.3 Å for Ga", "hse06_gap_eV": 2.94, "r2scan_rvv10_gap_without_spin_orbit_coupling_eV": 2.34, "spin_orbit_coupling_included": true, "bare_ionisation_energy_eV": 6.12, "bare_electron_affinity_eV": 3.18}, "film": {"formula": "Ag", "space_group": "Fm-3m", "lattice_lengths_A": [4.083, 4.083, 4.083], "face": "(111)", "cells_in_the_ending": 1, "outer_planes_before_relaxing": "Ag, Ag at 2.4 Å", "note": "The lattice lengths are the unstrained crystal's, and the bare levels the strained film's.", "bare_work_function_eV": 4.54}, "fit": "14 cells of Ag(111) on 2 of BiGaO₃(100), with [1-21] along [010], in 101.6 Å² and 210 atoms; the film is strained by +2.9% and −2.2% in the plane and −0.1% along its normal", "values": {"electron_barrier_eV": 0.69, "hole_barrier_eV": 2.25, "work_of_separation_J_per_m2": 0.75, "shortest_distance_across_A": 2.29, "interface_dipole_eV": 0.67}, "standard_errors": {}, "definitions": {"electron_barrier_eV": "The substrate's conduction edge less the Fermi level.", "hole_barrier_eV": "The Fermi level less the substrate's valence edge.", "work_of_separation_J_per_m2": "The energy to part the interface into two relaxed slabs, with the film still strained.", "shortest_distance_across_A": "The shortest distance between an atom of the substrate and one of the film.", "interface_dipole_eV": "How far joining raises the film's levels against the substrate's, from where a common vacuum level puts them."}, "search": ["the learned potential PET-MAD, with D3's dispersion, relaxed 32 placings, and has a work of separation of 0.77 J/m² for this one", "BiGaO₃ ends, before relaxing and in one cell of its face, in O, O₂ at 0.5 Å, Bi₂Ga₂ at 1.4 Å, O₂ at 2.2 Å (the cut goes through a plane of O₂, and leaves it partly filled, with O)"], "other_endings": [], "bonding": "shortest distance across 2.29 Å (Ag–O, the film's atom first); contacts within 1.17 times their covalent radii and 0.7 Å of both atoms' shortest: Ag–O 6.9 per nm² at 2.29–2.46 Å, Ag–Ga 1.0 per nm² at 2.76 Å, Ag–Bi 3.9 per nm² at 2.83–3.17 Å", "structure": {"cell_A": [[5.143, 0.0, 0.0], [0.0, 19.756, 0.0], [0.0, 0.0, 43.2]], "symbols": "O O O Bi Bi Ga Ga O O O O O O Bi Bi Ga Ga O O O O O O Bi Bi Ga Ga O O O O O O Bi Bi Ga Ga O O O O O O Bi Bi Ga Ga O O O O O O Bi Bi Ga Ga O O O O O O Bi Bi Ga Ga O O O O O O Bi Bi Ga Ga O O O O O O Bi Bi Ga Ga O O O O O O Bi Bi Ga Ga O O O O O O Bi Bi Ga Ga O O O O O O Bi Bi Ga Ga O O O O O O Bi Bi Ga Ga O O O O O O Bi Bi Ga Ga O O O Ag Ag Ag Ag Ag Ag Ag Ag Ag Ag Ag Ag Ag Ag Ag Ag Ag Ag Ag Ag Ag Ag Ag Ag Ag Ag Ag Ag Ag Ag Ag Ag Ag Ag Ag Ag Ag Ag Ag Ag Ag Ag Ag Ag Ag Ag Ag Ag Ag Ag Ag Ag Ag Ag Ag Ag Ag Ag Ag Ag Ag Ag Ag Ag Ag Ag Ag Ag Ag Ag", "substrate_atoms": 140, "positions_from_the_learned_potential_A": [[3.12, 6.97, 6.95], [1.65, 9.65, 6.96], [3.68, 4.16, 6.84], [0.26, 1.04, 7.72], [4.79, 5.83, 7.29], [2.75, 3.91, 8.37], [2.67, 8.46, 7.86], [4.21, 9.35, 8.47], [0.97, 4.08, 8.54], [3.4, 2.42, 9.24], [1.95, 7.8, 9.47], [1.08, 0.72, 9.72], [3.69, 5.31, 9.45], [0.04, 8.76, 10.46], [0.04, 3.75, 10.52], [2.57, 6.41, 10.52], [2.6, 1.41, 10.55], [3.91, 0.48, 11.4], [1.08, 5.54, 11.21], [1.84, 2.52, 11.85], [3.32, 7.3, 11.97], [1.19, 9.37, 12.37], [3.96, 4.44, 12.37], [0.0, 1.13, 13.22], [0.0, 6.06, 13.22], [2.57, 3.55, 13.22], [2.57, 8.49, 13.22], [3.96, 9.37, 14.06], [1.19, 4.44, 14.06], [3.29, 2.47, 14.57], [1.85, 7.41, 14.57], [1.19, 0.5, 15.08], [3.96, 5.44, 15.08], [0.0, 8.75, 15.92], [0.0, 3.81, 15.92], [2.57, 6.33, 15.92], [2.57, 1.39, 15.92], [3.96, 0.5, 16.76], [1.19, 5.44, 16.76], [1.85, 2.47, 17.28], [3.29, 7.41, 17.28], [1.19, 9.37, 17.79], [3.96, 4.44, 17.79], [0.0, 1.13, 18.63], [0.0, 6.06, 18.63], [2.57, 3.55, 18.63], [2.57, 8.49, 18.63], [3.96, 9.37, 19.47], [1.19, 4.44, 19.47], [3.29, 2.52, 20.04], [1.82, 7.38, 19.92], [1.18, 0.53, 20.5], [3.97, 5.49, 20.56], [5.14, 8.73, 21.34], [5.12, 3.84, 21.41], [2.56, 6.39, 21.32], [2.51, 1.46, 21.38], [3.94, 0.59, 22.21], [1.18, 5.58, 22.25], [1.76, 2.47, 22.75], [3.27, 7.71, 22.44], [1.02, 9.38, 23.32], [4.02, 4.29, 23.32], [4.93, 1.02, 24.17], [0.24, 5.95, 24.21], [2.68, 3.3, 24.18], [2.55, 8.51, 23.94], [3.6, 9.67, 24.91], [1.36, 4.36, 24.99], [2.0, 7.13, 25.0], [3.12, 16.85, 6.95], [1.65, 19.53, 6.96], [3.68, 14.04, 6.84], [0.26, 10.92, 7.72], [4.79, 15.7, 7.29], [2.75, 13.79, 8.37], [2.67, 18.34, 7.86], [4.21, 19.23, 8.47], [0.97, 13.96, 8.54], [3.4, 12.3, 9.24], [1.95, 17.68, 9.47], [1.08, 10.6, 9.72], [3.69, 15.18, 9.45], [0.04, 18.64, 10.46], [0.04, 13.63, 10.52], [2.57, 16.28, 10.52], [2.6, 11.28, 10.55], [3.91, 10.36, 11.4], [1.08, 15.42, 11.21], [1.84, 12.4, 11.85], [3.32, 17.17, 11.97], [1.19, 19.25, 12.37], [3.96, 14.31, 12.37], [0.0, 11.0, 13.22], [0.0, 15.94, 13.22], [2.57, 13.43, 13.22], [2.57, 18.37, 13.22], [3.96, 19.25, 14.06], [1.19, 14.31, 14.06], [3.29, 12.35, 14.57], [1.85, 17.29, 14.57], [1.19, 10.38, 15.08], [3.96, 15.32, 15.08], [0.0, 18.63, 15.92], [0.0, 13.69, 15.92], [2.57, 16.21, 15.92], [2.57, 11.27, 15.92], [3.96, 10.38, 16.76], [1.19, 15.32, 16.76], [1.85, 12.35, 17.28], [3.29, 17.29, 17.28], [1.19, 19.25, 17.79], [3.96, 14.31, 17.79], [0.0, 11.0, 18.63], [0.0, 15.94, 18.63], [2.57, 13.43, 18.63], [2.57, 18.37, 18.63], [3.96, 19.25, 19.47], [1.19, 14.31, 19.47], [3.26, 12.43, 20.05], [1.84, 17.18, 19.9], [1.23, 10.35, 20.44], [4.08, 15.34, 20.61], [5.1, 18.67, 21.37], [5.13, 13.58, 21.25], [2.59, 16.2, 21.27], [2.56, 11.24, 21.3], [4.06, 10.54, 22.13], [1.52, 15.03, 22.26], [1.73, 12.18, 22.69], [3.26, 17.43, 22.48], [1.08, 19.31, 23.26], [4.18, 13.79, 23.31], [5.04, 11.03, 24.04], [0.09, 15.67, 24.49], [2.38, 13.75, 23.4], [2.47, 18.28, 23.91], [3.75, 19.13, 24.9], [1.5, 14.12, 24.95], [1.71, 17.03, 25.02], [1.23, 19.22, 36.36], [2.89, 19.22, 34.01], [1.98, 0.88, 31.67], [1.13, 19.22, 29.34], [2.82, 19.26, 27.02], [1.23, 2.29, 36.36], [2.89, 2.29, 34.01], [1.98, 3.7, 31.67], [1.14, 2.31, 29.32], [2.85, 2.28, 26.71], [3.81, 0.88, 36.36], [0.32, 0.87, 34.01], [4.55, 2.29, 31.67], [3.67, 0.9, 29.31], [0.33, 0.9, 27.08], [1.23, 5.11, 36.36], [2.89, 5.11, 34.01], [1.98, 6.52, 31.67], [1.09, 5.09, 29.33], [2.75, 5.1, 26.9], [3.81, 3.7, 36.36], [0.32, 3.7, 34.01], [4.55, 5.11, 31.67], [3.68, 3.69, 29.24], [0.16, 3.69, 26.92], [1.23, 7.93, 36.36], [2.89, 7.93, 34.01], [1.98, 9.34, 31.67], [1.03, 7.95, 29.37], [2.64, 7.9, 27.06], [3.81, 6.52, 36.36], [0.32, 6.52, 34.01], [4.55, 7.93, 31.67], [3.58, 6.5, 29.36], [0.06, 6.54, 27.16], [1.23, 10.75, 36.36], [2.89, 10.75, 34.01], [1.98, 12.16, 31.67], [1.06, 10.74, 29.29], [2.63, 10.74, 26.89], [3.81, 9.34, 36.36], [0.32, 9.34, 34.01], [4.55, 10.75, 31.67], [3.61, 9.34, 29.31], [0.08, 9.34, 26.97], [1.23, 13.58, 36.36], [2.89, 13.57, 34.01], [1.98, 14.99, 31.67], [1.06, 13.56, 29.38], [2.69, 13.56, 26.95], [3.81, 12.16, 36.36], [0.32, 12.16, 34.01], [4.55, 13.58, 31.67], [3.61, 12.16, 29.29], [0.12, 12.17, 27.0], [1.23, 16.4, 36.36], [2.89, 16.4, 34.01], [1.98, 17.81, 31.67], [1.09, 16.42, 29.35], [2.78, 16.39, 26.99], [3.81, 14.99, 36.36], [0.32, 14.99, 34.01], [4.55, 16.4, 31.67], [3.56, 14.98, 29.38], [0.04, 14.96, 27.21], [3.81, 17.81, 36.36], [0.32, 17.81, 34.01], [4.55, 19.22, 31.67], [3.69, 17.81, 29.31], [0.22, 17.83, 26.97]], "relaxed_positions_A": [[3.12, 6.97, 6.95], [1.65, 9.65, 6.96], [3.68, 4.16, 6.84], [0.26, 1.04, 7.72], [4.79, 5.83, 7.29], [2.75, 3.91, 8.37], [2.67, 8.46, 7.86], [4.21, 9.35, 8.47], [0.97, 4.08, 8.54], [3.4, 2.42, 9.24], [1.95, 7.8, 9.47], [1.08, 0.72, 9.72], [3.69, 5.31, 9.45], [0.04, 8.76, 10.46], [0.04, 3.75, 10.52], [2.57, 6.41, 10.52], [2.6, 1.41, 10.55], [3.91, 0.48, 11.4], [1.08, 5.54, 11.21], [1.84, 2.52, 11.85], [3.32, 7.3, 11.97], [1.19, 9.37, 12.37], [3.96, 4.44, 12.37], [0.0, 1.13, 13.22], [0.0, 6.06, 13.22], [2.57, 3.55, 13.22], [2.57, 8.49, 13.22], [3.96, 9.37, 14.06], [1.19, 4.44, 14.06], [3.29, 2.47, 14.57], [1.85, 7.41, 14.57], [1.19, 0.5, 15.08], [3.96, 5.44, 15.08], [0.0, 8.75, 15.92], [0.0, 3.81, 15.92], [2.57, 6.33, 15.92], [2.57, 1.39, 15.92], [3.96, 0.5, 16.76], [1.19, 5.44, 16.76], [1.85, 2.47, 17.28], [3.29, 7.41, 17.28], [1.19, 9.37, 17.79], [3.96, 4.44, 17.79], [0.0, 1.13, 18.63], [0.0, 6.06, 18.63], [2.57, 3.55, 18.63], [2.57, 8.49, 18.63], [3.96, 9.37, 19.47], [1.19, 4.44, 19.47], [3.29, 2.5, 20.01], [1.81, 7.37, 19.9], [1.2, 0.5, 20.48], [3.96, 5.5, 20.54], [5.14, 8.75, 21.35], [5.1, 3.85, 21.41], [2.56, 6.39, 21.31], [2.51, 1.45, 21.36], [3.94, 0.6, 22.2], [1.17, 5.59, 22.24], [1.75, 2.5, 22.7], [3.27, 7.73, 22.4], [1.02, 9.39, 23.33], [4.0, 4.33, 23.3], [4.93, 1.03, 24.19], [0.27, 5.96, 24.21], [2.67, 3.3, 24.14], [2.56, 8.52, 23.92], [3.6, 9.67, 24.9], [1.33, 4.32, 24.99], [2.05, 7.1, 24.95], [3.12, 16.85, 6.95], [1.65, 19.53, 6.96], [3.68, 14.04, 6.84], [0.26, 10.92, 7.72], [4.79, 15.7, 7.29], [2.75, 13.79, 8.37], [2.67, 18.34, 7.86], [4.21, 19.23, 8.47], [0.97, 13.96, 8.54], [3.4, 12.3, 9.24], [1.95, 17.68, 9.47], [1.08, 10.6, 9.72], [3.69, 15.18, 9.45], [0.04, 18.64, 10.46], [0.04, 13.63, 10.52], [2.57, 16.28, 10.52], [2.6, 11.28, 10.55], [3.91, 10.36, 11.4], [1.08, 15.42, 11.21], [1.84, 12.4, 11.85], [3.32, 17.17, 11.97], [1.19, 19.25, 12.37], [3.96, 14.31, 12.37], [0.0, 11.0, 13.22], [0.0, 15.94, 13.22], [2.57, 13.43, 13.22], [2.57, 18.37, 13.22], [3.96, 19.25, 14.06], [1.19, 14.31, 14.06], [3.29, 12.35, 14.57], [1.85, 17.29, 14.57], [1.19, 10.38, 15.08], [3.96, 15.32, 15.08], [0.0, 18.63, 15.92], [0.0, 13.69, 15.92], [2.57, 16.21, 15.92], [2.57, 11.27, 15.92], [3.96, 10.38, 16.76], [1.19, 15.32, 16.76], [1.85, 12.35, 17.28], [3.29, 17.29, 17.28], [1.19, 19.25, 17.79], [3.96, 14.31, 17.79], [0.0, 11.0, 18.63], [0.0, 15.94, 18.63], [2.57, 13.43, 18.63], [2.57, 18.37, 18.63], [3.96, 19.25, 19.47], [1.19, 14.31, 19.47], [3.27, 12.42, 20.03], [1.84, 17.19, 19.89], [1.23, 10.36, 20.44], [4.09, 15.35, 20.6], [5.1, 18.69, 21.38], [5.12, 13.59, 21.26], [2.59, 16.21, 21.26], [2.56, 11.25, 21.31], [4.05, 10.54, 22.13], [1.53, 15.02, 22.23], [1.74, 12.2, 22.69], [3.23, 17.41, 22.5], [1.1, 19.35, 23.22], [4.19, 13.79, 23.31], [5.02, 11.05, 24.04], [0.08, 15.74, 24.47], [2.38, 13.77, 23.4], [2.46, 18.3, 23.9], [3.77, 19.13, 24.87], [1.53, 14.21, 24.95], [1.66, 17.13, 25.09], [1.24, 19.2, 36.34], [2.9, 19.2, 33.99], [1.99, 0.86, 31.65], [1.13, 19.19, 29.33], [2.85, 19.23, 27.01], [1.24, 2.27, 36.34], [2.9, 2.27, 33.99], [1.99, 3.68, 31.65], [1.14, 2.3, 29.32], [2.84, 2.26, 26.69], [3.81, 0.86, 36.34], [0.33, 0.86, 33.99], [4.56, 2.27, 31.65], [3.68, 0.88, 29.3], [0.35, 0.88, 27.1], [1.24, 5.09, 36.34], [2.9, 5.09, 33.99], [1.99, 6.5, 31.65], [1.07, 5.08, 29.32], [2.73, 5.07, 26.92], [3.81, 3.68, 36.34], [0.33, 3.68, 33.99], [4.56, 5.09, 31.65], [3.67, 3.67, 29.24], [0.15, 3.68, 26.94], [1.24, 7.92, 36.34], [2.9, 7.91, 33.99], [1.99, 9.33, 31.65], [1.02, 7.93, 29.35], [2.61, 7.87, 27.04], [3.81, 6.5, 36.34], [0.33, 6.5, 33.99], [4.56, 7.92, 31.65], [3.56, 6.48, 29.35], [0.04, 6.52, 27.16], [1.24, 10.74, 36.34], [2.9, 10.74, 33.99], [1.99, 12.15, 31.65], [1.05, 10.72, 29.29], [2.63, 10.72, 26.9], [3.81, 9.33, 36.34], [0.33, 9.33, 33.99], [4.56, 10.74, 31.65], [3.6, 9.31, 29.3], [0.07, 9.31, 26.97], [1.24, 13.56, 36.34], [2.9, 13.56, 33.99], [1.99, 14.97, 31.65], [1.05, 13.54, 29.36], [2.69, 13.53, 26.96], [3.81, 12.15, 36.34], [0.33, 12.15, 33.99], [4.56, 13.56, 31.65], [3.6, 12.13, 29.29], [0.11, 12.13, 27.02], [1.24, 16.38, 36.34], [2.9, 16.38, 33.99], [1.99, 17.79, 31.65], [1.1, 16.39, 29.33], [2.82, 16.36, 26.96], [3.81, 14.97, 36.34], [0.33, 14.97, 33.99], [4.56, 16.38, 31.65], [3.57, 14.96, 29.36], [0.07, 14.93, 27.18], [3.81, 17.79, 36.34], [0.33, 17.79, 33.99], [4.56, 19.2, 31.65], [3.7, 17.8, 29.3], [0.24, 17.82, 26.98]], "largest_force_eV_per_A": 0.014}, "notes_on_the_results": {"known_limit": "Against measurements of liquid metals on crystals with a gap, this method's works of separation did worse than predicting no change. They are those of ideal, clean faces, and can be many times the measured ones, above all on diamond, SiC and nitrides. ", "warnings": ["BiGaO₃'s bare levels, and so the dipole, are those of its partly filled plane, and may be far from a real surface's. So may the line-up, where the crystals hardly bond.", "Alone, the slab of BiGaO₃ has rearranged, moving an atom of Bi by 1.3 Å. Its bare levels are that slab's, and the work is measured against it."]}, "run_times": ["structure search with the learned potential PET-MAD and D3 (210 atoms): 616 s on 16 vCPUs (AMD EPYC).", "r²SCAN+rVV10 potentials and edges of a bulk crystal in our DFT code (20 atoms): 7 s on 16 vCPUs (AMD EPYC).", "HSE06 band edges of a bulk crystal in our DFT code (20 atoms): 26 s on 60 vCPUs (AMD EPYC).", "r²SCAN+rVV10 relaxation of a slab in our DFT code, 3 runs (70 to 210 atoms): 52 to 2,105 s each on 16 vCPUs (AMD EPYC).", "r²SCAN+rVV10 single point of a slab in our DFT code (210 atoms): 359 s on 60 vCPUs (Intel Xeon).", "r²SCAN+rVV10 single point of a slab in our DFT code, 2 runs (70 to 140 atoms): 80 to 178 s each on 16 vCPUs (AMD EPYC)."]}